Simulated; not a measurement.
{"formula": "Ba3SnO", "space_group": "Imma", "property": "phonon spectrum", "method": {"name": "harmonic phonons by finite displacements in r²SCAN+rVV10", "program": "Our DFT code for the forces and phonopy 4.13 for the interpolation, with our own scripts for the force constants and sums", "known_error": "In our tests of r²SCAN, 11 of 136 crystals with a measured structure had an imaginary mode, and in 7 crystals whose lowest mode was at 20i to 73i cm⁻¹, VASP's lay within 9 cm⁻¹ of it."}, "notes": ["The force constants are from frozen waves at 5 distinct wavevectors, on a superlattice that is at least 15 Å across. The softest waves were calculated again with more k-points.", "The electrons are smeared by 0.15 eV, which weakens any anomaly that comes from the Fermi surface.", "The zone's boundary is listed only where a wave doubles the cell.", "The k-points can move a metal's low modes far: in our tests a denser mesh raised one by half in one metal, and made a large imaginary one real in another.", "The dispersion's lines are in the reciprocal axes of the conventional cell, and run from Γ up to the wave that doubles the primitive cell. A point with * is interpolated, which is least sure for the lowest branches, and can make a real mode imaginary. A mode with * that lies below the lowest calculated one may be the interpolation's own error.", "A negative frequency is an imaginary one.", "Wavevectors q are in the reciprocal axes of the conventional cell. After ≡ comes the shortest equivalent one.", "The values leave out spin–orbit coupling."], "caution": "Some of these results are doubtful; see the notes after them.", "values": {"has_imaginary_modes": null, "highest_frequency_cm-1": 304, "optical_frequencies_at_gamma_cm-1": [-4, 4, 16, 45, 46, 49, 62, 63, 69, 70, 72, 73, 74, 75, 99, 99, 101, 112, 113, 113, 161, 175, 175, 175, 299, 299, 300], "frequencies_at_zone_boundary_cm-1": {"q = (0, 0, 1) ≡ (0, 1, 0)": [18, 40, 42, 56, 57, 58, 64, 64, 65, 68, 68, 77, 78, 81, 82, 82, 87, 92, 92, 103, 103, 104, 117, 141, 184, 185, 192, 291, 292, 303], "q = (1/2, 0, 1/2)": [20, 40, 41, 56, 56, 58, 63, 63, 65, 67, 68, 78, 80, 80, 82, 83, 88, 90, 92, 103, 103, 104, 117, 141, 185, 185, 191, 290, 291, 304], "q = (0, 1/2, 1/2)": [32, 32, 35, 36, 37, 38, 68, 68, 68, 70, 75, 76, 77, 81, 82, 86, 90, 91, 95, 95, 95, 96, 134, 134, 246, 247, 247, 247, 261, 261], "q = (1/2, 1/2, 0)": [33, 33, 36, 36, 38, 38, 68, 68, 69, 69, 77, 77, 79, 79, 83, 83, 92, 92, 94, 94, 95, 95, 134, 134, 246, 246, 247, 247, 261, 261]}, "dispersion_cm-1": {"(ζ, 0, 0)": {"ζ = 0": [-4, 0, 0, 0, 4, 16, 45, 46, 49, 62, 63, 69, 70, 72, 73, 74, 75, 99, 99, 101, 112, 113, 113, 161, 175, 175, 175, 299, 299, 300], "ζ = 1/2*": [33, 35, 35, 41, 42, 49, 55, 57, 66, 69, 72, 76, 78, 79, 84, 84, 85, 92, 93, 96, 98, 104, 124, 141, 188, 240, 246, 250, 254, 293], "ζ = 1": [18, 40, 42, 56, 57, 58, 64, 64, 65, 68, 68, 77, 78, 81, 82, 82, 87, 92, 92, 103, 103, 104, 117, 141, 184, 185, 192, 291, 292, 303]}, "(0, ζ, 0)": {"ζ = 0": [-4, 0, 0, 0, 4, 16, 45, 46, 49, 62, 63, 69, 70, 72, 73, 74, 75, 99, 99, 101, 112, 113, 113, 161, 175, 175, 175, 299, 299, 300], "ζ = 1/12*": [-6, 7, 7, 8, 9, 17, 45, 47, 49, 63, 63, 69, 71, 72, 74, 74, 75, 99, 99, 101, 112, 113, 113, 160, 176, 176, 179, 298, 299, 300], "ζ = 1/2*": [13, 31, 31, 33, 37, 52, 53, 53, 54, 64, 74, 76, 78, 79, 79, 79, 88, 91, 93, 101, 108, 109, 115, 151, 185, 186, 252, 256, 299, 300], "ζ = 1": [18, 40, 42, 56, 57, 58, 64, 64, 65, 68, 68, 77, 78, 81, 82, 82, 87, 92, 92, 103, 103, 104, 117, 141, 184, 185, 192, 291, 292, 303]}, "(0, 0, ζ)": {"ζ = 0": [-4, 0, 0, 0, 4, 16, 45, 46, 49, 62, 63, 69, 70, 72, 73, 74, 75, 99, 99, 101, 112, 113, 113, 161, 175, 175, 175, 299, 299, 300], "ζ = 1/2*": [28, 33, 36, 39, 39, 47, 57, 58, 66, 70, 71, 74, 75, 83, 84, 85, 86, 88, 94, 96, 99, 104, 125, 141, 180, 238, 247, 248, 257, 299], "ζ = 1": [18, 40, 42, 56, 57, 58, 64, 64, 65, 68, 68, 77, 78, 81, 82, 82, 87, 92, 92, 103, 103, 104, 117, 141, 184, 185, 192, 291, 292, 303]}}, "density_of_states": {"bin_width_cm-1": 20, "percent_of_modes": [1, 10, 13, 21, 23, 6, 4, 2, 0, 4, 3, 2, 2, 3, 6, 0], "percent_imaginary": "<0.1"}, "mean_frequency_cm-1": null, "zero_point_energy_meV_per_atom": null, "vibrational_entropy_J_per_K_mol_atoms": null, "isochoric_heat_capacity_J_per_K_mol_atoms": null}, "structure": {"cell": {"a": 7.686, "b": 10.868, "c": 7.695}, "sites": [["Ba", "4e", 0, 0.25, 0.0211], ["Ba", "8g", 0.25, 0.5106, 0.25], ["Sn", "4e", 0, 0.25, 0.5002], ["O", "4a", 0, 0, 0]], "relaxed_in": "r²SCAN+rVV10", "starting_structure": "a guess, made by putting other elements into another crystal's structure, and relaxing or resizing it with learned potentials"}, "ground_state": {"method": "r²SCAN+rVV10", "program": "our DFT code", "energy_above_hull_meV_per_atom": 0, "magnetic_order": "none"}, "notes_on_the_results": {"notes": ["It isn't settled whether any mode is imaginary. The lowest calculated mode is 4i cm⁻¹ at Γ. That mode's stiffness is within the calculation's noise of zero. It has 100% of its kinetic energy on Ba. Ba moves furthest.", "The sums over the modes don't count as values, since they need every mode to be real, which is in doubt. With every imaginary mode taken as a real one of the same size, the sums over the zone give a mean frequency of 109 cm⁻¹, a zero-point energy of 20.2 meV per atom, and at 298 K an entropy of 46.7 and a heat capacity of 24.1 J/(K·mol of atoms). The lowest gap in the spectrum runs from 161 to 175 cm⁻¹.", "It's calculated as a metal, without LO–TO splitting, so if the real crystal has a gap, the top of each band of modes may be too low.", "The remaining notes are on the crystal's structure and ground state.", "The crystal's relaxation began in space group Pnma with 20 atoms in the primitive cell, and ended within 0.03 Å of the higher symmetry of space group Imma.", "The ground state's bands, in r²SCAN+rVV10, touch or overlap only slightly, and that functional can close a real gap."]}, "run_times": {"this_property": ["Our DFT code, r²SCAN+rVV10 single point, 75 runs: from 12 s (10 atoms, 6×6×6 k-mesh) to 2.3 min (20 atoms, 256 k-points) on 16 vCPUs, summing to 70 min.", "phonopy, phonon spectrum and thermal properties from given force constants (10 atoms): 2 s on 4 vCPUs (AMD EPYC).", "phonopy, phonon density of states from given force constants (10 atoms): 1 s on 4 vCPUs (AMD EPYC).", "phonopy, phonon dispersion from given force constants (10 atoms): 2 s on 4 vCPUs (AMD EPYC).", "Together these used 19 vCPU-hours."]}}